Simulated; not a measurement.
{"material": "Pm-3m FeCo(110) on Cmcm InPO₄(112)", "family": "metals on semiconductors and insulators", "design": {"substrate": "InPO4", "film": "FeCo", "fit": 1}, "method": "One abrupt interface between two stoichiometric slabs in vacuum, at 0 K, with the film strained to the substrate. Indices are on the axes of each space group's standard setting. Each crystal was relaxed beforehand in r²SCAN+rVV10 in VASP. The learned potential PET-MAD ranked its faces and endings, and with D3 chose the arrangement, and but for magnetic metals and some other magnets set the film's thinning and inner displacements and each slab's far face, which DFT holds as they are. r²SCAN+rVV10 in our DFT code (PAW, 480 eV, dipole correction) relaxed up to 6 Å on each side of the interface, and the same atoms of each slab alone, for up to three pairs of endings. The values are those of the pair with the highest work of separation less the cost of its two cuts, which is the potential's less what the bare slabs gain in DFT. Band edges are those of the unstrained bulk crystals in HSE06, plus any spin–orbit shift from r²SCAN in VASP, lined up by the atoms' potentials in each slab's middle, and followed to the interface along any field there.", "check_against_measurements": {"summary": "The barriers were compared with published measurements on 249 pairs, whatever face was measured and with a pair's two barriers related by its measured gap, and were 0.45 eV off for electrons and 0.53 for holes (root mean square), with the largest misses on wide gaps. Their differences between two substrates under one metal beat predicting none, though for electrons only narrowly without the gaps of over 5 eV, but those between two metals on one substrate didn't: they were 0.44 eV off against 0.38, though 70% of those measured at 0.2 eV or more had the right sign. The works were compared with those of 62 pairs, mostly from liquid drops on ceramics or glass and then raised by 28% (the median by which the solid metals' calculated surface energies exceed their liquids' measured surface tensions), and were 0.76 J/m² too high on average, most of all on nitrides, SiC and diamond, and their differences were worse than predicting none (1.04 against 0.54 J/m²). The dipole is unchecked. Where two metals' barriers were calculated to differ by 0.65 eV or more, the measured difference was typically a third of that, so a ranking of metals is the calculation's, and may not hold in real contacts. The 25 electron barriers that were calculated at 0.6 eV or less, with 1.5 eV or more for holes, were 0.5 eV too low on average. About a fifth of the library was added after this comparison: most of its magnets, ordered alloys and semimetals, every crystal of over 24 atoms, and those with Pr, Nd or a noble gas. Eleven electron barriers with those metals, seven of them Cr's, were then 0.77 eV off, or 0.43 without Cr on BN, which was 2.2 eV too low. Three more were stopped unfinished.", "properties": {"electron barrier": {"bar": "missed, with an error in a change of substrate of 0.63 eV, against a bar of 0.40 and 1.31 for predicting no change", "least_change_taken_as_resolved": "0.65 eV"}, "hole barrier": {"bar": "missed, with an error in a change of substrate of 0.80 eV, against a bar of 0.40 and 1.71 for predicting no change", "least_change_taken_as_resolved": "0.8 eV"}}, "failed": {"a barrier's change between two metals on one substrate": "an error of 0.44 eV, against a bar of 0.40 and 0.38 for predicting no change", "work of separation": "an error in a change of 1.04 J/m², against a bar of 0.45 and 0.54 for predicting no change"}}, "known_limit": "Against measurements of liquid metals on crystals with a gap, this method's works of separation did worse than predicting no change. They are those of ideal, clean faces, and can be many times the measured ones, above all on diamond, SiC and nitrides.", "warnings": ["Nothing tests how far the two crystals would react in time, or whether this interface could be grown. Other faces, endings or oxygen contents can give very different values."], "caution": "Some of these results are doubtful; see the notes after them.", "substrate": {"formula": "InPO4", "space_group": "Cmcm", "lattice_lengths_A": [5.329, 7.944, 6.783], "face": "(112)", "cells_in_the_ending": 1, "outer_planes_before_relaxing": "O, O₂ at 1.0 Å, PO at 1.3 Å, In₂ at 1.7 Å", "on_the_relaxed_bare_face": "each element's outermost atom lies at a depth of 0.0 Å for O, 0.9 Å for P and 1.5 Å for In", "hse06_gap_eV": 4.53, "r2scan_rvv10_gap_without_spin_orbit_coupling_eV": 3.34, "spin_orbit_coupling_included": true, "bare_ionisation_energy_eV": 9.23, "bare_electron_affinity_eV": 4.7}, "film": {"formula": "FeCo", "space_group": "Pm-3m", "lattice_lengths_A": [2.828, 2.828, 2.828], "face": "(110)", "cells_in_the_ending": 1, "outer_planes_before_relaxing": "FeCo, FeCo at 2.0 Å", "on_the_relaxed_bare_face": "each element's outermost atom lies at a depth of 0.0 Å for Fe and 0.1 Å for Co", "note": "The lattice lengths are the unstrained crystal's, and the bare levels the strained film's.", "bare_work_function_eV": 5.13}, "fit": "5 cells of FeCo(110) on 1 of InPO₄(112), with [1-1-1] along [1-10], in 53.3 Å² and 144 atoms; the film is strained by −0.9% and −4.8% in the plane and +3.1% along its normal", "values": {"electron_barrier_eV": 1.29, "hole_barrier_eV": 3.24, "work_of_separation_J_per_m2": 1.66, "shortest_distance_across_A": 1.94, "interface_dipole_eV": -0.86}, "standard_errors": {}, "definitions": {"electron_barrier_eV": "The substrate's conduction edge less the Fermi level.", "hole_barrier_eV": "The Fermi level less the substrate's valence edge.", "work_of_separation_J_per_m2": "The energy to part the interface into two relaxed slabs, with the film still strained.", "shortest_distance_across_A": "The shortest distance between an atom of the substrate and one of the film.", "interface_dipole_eV": "How far joining raises the film's levels against the substrate's, from where a common vacuum level puts them."}, "search": ["the learned potential PET-MAD, with D3's dispersion, relaxed 32 placings, and has a work of separation of 1.78 J/m² for this one", "InPO₄ ends, before relaxing and in one cell of its face, in O, O₂ at 1.0 Å, PO at 1.3 Å, In₂ at 1.7 Å", "FeCo ends, before relaxing and in one cell of its face, in FeCo, FeCo at 2.0 Å", "the potential has no spin, and was given Cr in place of Fe and Ni in place of Co", "in the search, ferromagnetic FeCo kept its bulk's structure throughout"], "other_endings": [], "bonding": "shortest distance across 1.94 Å (Fe–O, the film's atom first); contacts within 1.17 times their covalent radii and 0.7 Å of both atoms' shortest: Fe–O 7.5 per nm² at 1.94–2.19 Å, Co–O 1.9 per nm² at 2.01 Å, Co–In 3.7 per nm² at 2.67–2.88 Å, Fe–In 3.7 per nm² at 2.80–3.01 Å", "structure": {"cell_A": [[4.783, 0.0, 0.0], [1.154, 11.152, 0.0], [0.0, 0.0, 44.8]], "symbols": "O O O P O In In O P O O O O O O P O In In O P O O O O O O P O In In O P O O O O O O P O In In O P O O O O O O P O In In O P O O O O O O P O In In O P O O O O O O P O In In O P O O O Fe Co Fe Co Fe Co Fe Co Fe Co Fe Co Fe Co Fe Co Fe Co Fe Co Fe Co Fe Co Fe Co Fe Co Fe Co Fe Co Fe Co Fe Co Fe Co Fe Co Fe Co Fe Co Fe Co Fe Co Fe Co Fe Co Fe Co Fe Co Fe Co Fe Co", "substrate_atoms": 84, "positions_from_the_learned_potential_A": [[3.83, 5.9, 7.33], [5.57, 7.84, 7.28], [3.45, 2.32, 7.88], [4.38, 7.2, 8.01], [5.49, 11.11, 7.92], [4.03, 4.19, 8.49], [1.67, 9.38, 8.42], [3.39, 8.35, 8.19], [3.59, 1.03, 8.76], [4.91, 6.69, 9.36], [2.21, 0.46, 9.14], [1.13, 3.88, 9.32], [4.33, 1.46, 10.03], [3.2, 4.53, 10.43], [1.63, 9.83, 10.53], [1.7, 4.12, 10.72], [2.47, 7.53, 10.8], [1.2, 0.74, 11.03], [4.14, 6.34, 11.23], [1.09, 5.21, 11.56], [1.76, 8.63, 11.55], [1.69, 2.83, 11.59], [5.1, 8.19, 11.92], [2.85, 0.17, 12.15], [2.43, 9.13, 12.81], [0.18, 1.05, 13.1], [3.54, 6.42, 13.26], [3.5, 0.62, 13.44], [4.24, 4.05, 13.46], [4.12, 8.48, 13.83], [1.15, 2.9, 13.83], [2.85, 1.75, 14.2], [3.59, 5.18, 14.21], [4.7, 10.53, 14.39], [2.12, 4.74, 14.55], [1.04, 7.82, 14.84], [4.24, 5.62, 15.5], [3.15, 8.69, 15.8], [0.57, 2.91, 15.96], [1.69, 8.26, 16.13], [1.27, 0.54, 16.15], [1.15, 4.96, 16.52], [4.12, 10.54, 16.52], [1.04, 9.39, 16.89], [0.62, 1.67, 16.91], [1.73, 7.02, 17.08], [3.94, 1.23, 17.24], [2.85, 4.31, 17.53], [1.27, 2.11, 18.2], [4.97, 5.18, 18.49], [3.54, 10.55, 18.65], [3.5, 4.74, 18.82], [4.24, 8.17, 18.84], [2.97, 1.45, 19.21], [1.15, 7.03, 19.21], [2.85, 5.88, 19.58], [3.59, 9.31, 19.6], [3.55, 3.5, 19.77], [2.12, 8.87, 19.93], [4.66, 0.79, 20.22], [4.2, 9.73, 20.92], [1.98, 1.75, 21.15], [5.4, 7.13, 21.46], [0.53, 1.28, 21.51], [1.21, 4.74, 21.59], [1.22, 9.21, 21.85], [2.98, 3.66, 21.79], [4.63, 2.43, 22.23], [5.38, 5.87, 22.39], [0.59, 0.06, 22.5], [3.89, 5.46, 22.74], [2.7, 8.47, 23.18], [1.23, 6.18, 23.74], [4.91, 9.47, 23.74], [2.46, 3.49, 23.86], [3.58, 8.94, 24.3], [2.96, 0.98, 23.81], [2.95, 5.59, 24.78], [4.66, 0.0, 24.7], [2.91, 10.04, 25.19], [2.35, 2.13, 24.54], [3.95, 7.78, 25.26], [0.91, 1.91, 25.0], [3.27, 2.28, 25.86], [3.17, 0.22, 37.52], [0.78, 0.22, 37.52], [2.78, 10.26, 35.46], [2.33, 1.34, 35.46], [3.17, 0.22, 33.4], [0.78, 0.22, 33.4], [2.78, 10.26, 31.34], [2.33, 1.34, 31.34], [3.17, 0.22, 29.27], [0.78, 0.22, 29.27], [2.78, 10.26, 27.21], [2.33, 1.34, 27.21], [1.49, 2.45, 37.52], [3.88, 2.45, 37.52], [4.72, 1.34, 35.46], [0.65, 3.57, 35.46], [1.49, 2.45, 33.4], [3.88, 2.45, 33.4], [4.72, 1.34, 31.34], [0.65, 3.57, 31.34], [1.49, 2.45, 29.27], [3.88, 2.45, 29.27], [4.72, 1.34, 27.21], [0.65, 3.57, 27.21], [4.59, 4.68, 37.52], [2.2, 4.68, 37.52], [3.04, 3.57, 35.46], [3.75, 5.8, 35.46], [4.59, 4.68, 33.4], [2.2, 4.68, 33.4], [3.04, 3.57, 31.34], [3.75, 5.8, 31.34], [4.59, 4.68, 29.27], [2.2, 4.68, 29.27], [3.04, 3.57, 27.21], [3.75, 5.8, 27.21], [2.91, 6.92, 37.52], [5.3, 6.92, 37.52], [1.36, 5.8, 35.46], [2.07, 8.03, 35.46], [2.91, 6.92, 33.4], [5.3, 6.92, 33.4], [1.36, 5.8, 31.34], [2.07, 8.03, 31.34], [2.91, 6.92, 29.27], [5.3, 6.92, 29.27], [1.36, 5.8, 27.21], [2.07, 8.03, 27.21], [1.23, 9.15, 37.52], [3.62, 9.15, 37.52], [4.46, 8.03, 35.46], [5.17, 10.26, 35.46], [1.23, 9.15, 33.4], [3.62, 9.15, 33.4], [4.46, 8.03, 31.34], [5.17, 10.26, 31.34], [1.23, 9.15, 29.27], [3.62, 9.15, 29.27], [4.46, 8.03, 27.21], [5.17, 10.26, 27.21]], "relaxed_positions_A": [[3.83, 5.9, 7.33], [5.57, 7.84, 7.28], [3.45, 2.32, 7.88], [4.38, 7.2, 8.01], [5.49, 11.11, 7.92], [4.03, 4.19, 8.49], [1.67, 9.38, 8.42], [3.39, 8.35, 8.19], [3.59, 1.03, 8.76], [4.91, 6.69, 9.36], [2.21, 0.46, 9.14], [1.13, 3.88, 9.32], [4.33, 1.46, 10.03], [3.2, 4.53, 10.43], [1.63, 9.83, 10.53], [1.7, 4.12, 10.72], [2.47, 7.53, 10.8], [1.2, 0.74, 11.03], [4.14, 6.34, 11.23], [1.09, 5.21, 11.56], [1.76, 8.63, 11.55], [1.69, 2.83, 11.59], [5.1, 8.19, 11.92], [2.85, 0.17, 12.15], [2.43, 9.13, 12.81], [0.18, 1.05, 13.1], [3.54, 6.42, 13.26], [3.5, 0.62, 13.44], [4.24, 4.05, 13.46], [4.12, 8.48, 13.83], [1.15, 2.9, 13.83], [2.85, 1.75, 14.2], [3.59, 5.18, 14.21], [4.7, 10.53, 14.39], [2.12, 4.74, 14.55], [1.04, 7.82, 14.84], [4.24, 5.62, 15.5], [3.15, 8.69, 15.8], [0.57, 2.91, 15.96], [1.69, 8.26, 16.13], [1.27, 0.54, 16.15], [1.15, 4.96, 16.52], [4.12, 10.54, 16.52], [1.04, 9.39, 16.89], [0.62, 1.67, 16.91], [1.73, 7.02, 17.08], [3.94, 1.23, 17.24], [2.85, 4.31, 17.53], [1.27, 2.11, 18.2], [4.97, 5.18, 18.49], [3.54, 10.55, 18.65], [3.5, 4.74, 18.82], [4.24, 8.17, 18.84], [2.97, 1.45, 19.21], [1.15, 7.03, 19.21], [2.85, 5.88, 19.58], [3.59, 9.31, 19.6], [3.55, 3.5, 19.77], [2.12, 8.87, 19.93], [4.66, 0.79, 20.22], [4.21, 9.74, 20.9], [2.0, 1.7, 21.15], [5.42, 7.07, 21.44], [0.54, 1.25, 21.52], [1.28, 4.7, 21.57], [1.19, 9.17, 21.86], [3.01, 3.59, 21.86], [4.67, 2.41, 22.25], [5.45, 5.82, 22.4], [0.57, 0.02, 22.49], [3.98, 5.39, 22.75], [2.77, 8.4, 22.99], [1.33, 6.14, 23.73], [4.93, 9.37, 23.76], [2.45, 3.47, 23.92], [3.53, 8.87, 24.19], [2.9, 0.97, 23.85], [3.07, 5.53, 24.82], [4.6, -0.03, 24.69], [2.81, 9.96, 25.01], [2.31, 2.11, 24.62], [3.76, 7.7, 25.18], [0.85, 1.89, 25.03], [3.15, 2.23, 25.95], [3.17, 0.18, 37.49], [0.77, 0.18, 37.49], [2.77, 10.22, 35.43], [2.32, 1.3, 35.43], [3.17, 0.18, 33.36], [0.77, 0.18, 33.36], [2.77, 10.21, 31.32], [2.33, 1.29, 31.35], [3.17, 0.17, 29.31], [0.78, 0.18, 29.3], [2.8, 10.23, 27.09], [2.29, 1.29, 27.51], [1.48, 2.41, 37.49], [3.87, 2.41, 37.49], [4.72, 1.3, 35.43], [0.64, 3.53, 35.43], [1.48, 2.41, 33.36], [3.87, 2.41, 33.36], [4.72, 1.29, 31.34], [0.64, 3.53, 31.37], [1.47, 2.41, 29.36], [3.87, 2.41, 29.34], [4.74, 1.31, 27.15], [0.65, 3.56, 27.48], [4.58, 4.64, 37.49], [2.19, 4.64, 37.49], [3.03, 3.53, 35.43], [3.74, 5.76, 35.43], [4.58, 4.64, 33.36], [2.19, 4.64, 33.36], [3.03, 3.53, 31.36], [3.74, 5.77, 31.35], [4.58, 4.65, 29.35], [2.19, 4.66, 29.36], [3.0, 3.59, 27.32], [3.75, 5.73, 27.39], [2.9, 6.87, 37.49], [5.29, 6.87, 37.49], [1.35, 5.76, 35.43], [2.06, 7.99, 35.43], [2.9, 6.87, 33.36], [5.29, 6.87, 33.36], [1.35, 5.77, 31.35], [2.06, 7.99, 31.33], [2.92, 6.89, 29.31], [5.3, 6.88, 29.29], [1.34, 5.75, 27.27], [2.08, 7.96, 27.37], [1.22, 9.1, 37.49], [3.61, 9.1, 37.49], [4.45, 7.99, 35.43], [5.16, 10.22, 35.43], [1.22, 9.1, 33.36], [3.61, 9.1, 33.36], [4.45, 7.99, 31.33], [5.17, 10.21, 31.33], [1.23, 9.1, 29.27], [3.63, 9.1, 29.26], [4.49, 7.97, 27.07], [5.18, 10.24, 27.37]], "largest_force_eV_per_A": 0.063}, "notes_on_the_results": {"warnings": ["Alone, the slab of InPO₄ has rearranged, moving an atom of O by 1.8 Å. Its bare levels are that slab's, and the work is measured against it."]}, "run_times": ["structure search with the learned potential PET-MAD and D3 (144 atoms): 494 s on 16 vCPUs (AMD EPYC).", "r²SCAN+rVV10 potentials and edges of a bulk crystal in our DFT code (12 atoms): 8 s on 16 vCPUs (AMD EPYC).", "HSE06 band edges of a bulk crystal in our DFT code (12 atoms): 18 s on 16 vCPUs (AMD EPYC).", "r²SCAN+rVV10 relaxation of a slab in our DFT code, 3 runs (60 to 144 atoms): 116 to 3,055 s each on 16 vCPUs (AMD EPYC, Intel Xeon).", "r²SCAN+rVV10 single point of a slab in our DFT code (144 atoms): 726 s on 60 vCPUs (Intel Xeon).", "r²SCAN+rVV10 single point of a slab in our DFT code, 2 runs (60 to 84 atoms): 65 to 302 s each on 16 vCPUs (AMD EPYC, Intel Xeon)."]}